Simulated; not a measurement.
{"material": "R-3m RbHoS₂(0001) on R-3 CrGeTe₃(0001)", "family": "junctions of semiconductors and insulators", "design": {"substrate": "CrGeTe3", "film": "RbHoS2", "fit": 1}, "method": "One abrupt interface between two stoichiometric slabs in vacuum, at 0 K, with the film strained to the substrate. Indices are on the axes of each space group's standard setting. Each crystal was relaxed beforehand in r²SCAN+rVV10 in VASP. The learned potential PET-MAD ranked its faces and endings, and with D3 chose the arrangement, and but for magnetic metals and some other magnets set the film's thinning and inner displacements and each slab's far face, which DFT holds as they are. r²SCAN+rVV10 in our DFT code (PAW, 480 eV, dipole correction) relaxed up to 6 Å on each side of the interface, and the same atoms of each slab alone, for up to three pairs of endings. The values are those of the pair with the highest work of separation less the cost of its two cuts, which is the potential's less what the bare slabs gain in DFT. Band edges are those of the unstrained bulk crystals in HSE06, plus any spin–orbit shift, lined up by the atoms' potentials in each slab's middle, and followed to the interface along any field there. The spin–orbit shifts of CrGeTe₃ are HSE06's own, on that build. They're how far the whole zone's edges move, against the mean potential, when the coupling is turned on. The spin–orbit shifts of RbHoS₂ are from r²SCAN in VASP.", "check_against_measurements": {"summary": "The valence offsets were compared with published measurements on 103 pairs, whatever face was measured, and the conduction offsets on 40, many of them derived from measured gaps. They were 0.91 and 0.93 eV off (root mean square). Half of the valence offsets were within 0.38 eV, but 19 missed by over 1 eV, and the worst by 3.9 eV. Sorted afterwards, those with a face that is said to be made neutral by a partly filled plane, or with a warning of a field, did no better than predicting no change, and those with a gap of over 6 eV were about 1.2 eV off. The work and the dipole are unchecked. About a fifth of the library was added after this comparison: most of its magnets, ordered alloys and semimetals, every crystal of over 24 atoms, and those with Pr, Nd or a noble gas.", "properties": {"valence offset": {"bar": "missed, with a mean error in a change of 0.92 eV, against a bar of 0.35 and 1.76 for predicting no change", "least_change_taken_as_resolved": "0.95 eV"}, "conduction offset": {"bar": "missed, with a mean error in a change of 0.70 eV, against a bar of 0.35 and 1.42 for predicting no change", "least_change_taken_as_resolved": "0.95 eV"}}}, "known_limit": "Where our DFT code holds a lanthanide's 4f shell in the core, it uses pslibrary's PAW files with an added f projector. That projector was set by agreement with VASP, so a repeat in VASP isn't wholly independent. Our DFT code often warns that a k-mesh, which is shifted off Γ, lacks the crystal's symmetry. For 107 bulk crystals with that warning, the HSE06 gaps were within 0.1 eV of VASP's. Its effect on the slabs is untested.", "warnings": ["HSE06 can miss a magnet's gap by over 1 eV. It makes those of iron(III)'s and chromium(III)'s oxides too wide, and those of manganese(II)'s compounds too narrow.", "The 4f electrons of Ho are held in the core, as for a trivalent atom, by pslibrary's PAW files with an added f projector that was set by agreement with VASP.", "Nothing tests how far the two crystals would react in time, or whether this interface could be grown. Other faces, endings or oxygen contents can give very different values."], "caution": "Some of these results are doubtful; see the notes after them.", "substrate": {"formula": "CrGeTe3", "space_group": "R-3", "lattice_lengths_A": [6.875, 6.875, 20.793], "face": "(0001)", "cells_in_the_ending": 1, "outer_planes_before_relaxing": "Te₃, Ge at 0.5 Å, Cr₂ at 1.7 Å, Ge at 2.9 Å", "on_the_relaxed_bare_face": "each element's outermost atom lies at a depth of 0.0 Å for Te, 0.5 Å for Ge and 1.7 Å for Cr", "hse06_gap_eV": 0.55, "r2scan_rvv10_gap_without_spin_orbit_coupling_eV": 0.65, "spin_orbit_coupling_included": true, "bare_ionisation_energy_eV": 5.11, "bare_electron_affinity_eV": 4.56}, "film": {"formula": "RbHoS2", "space_group": "R-3m", "lattice_lengths_A": [4.022, 4.022, 22.815], "face": "(0001)", "cells_in_the_ending": 2, "outer_planes_before_relaxing": "Rb, S₂ at 2.3 Å", "on_the_relaxed_bare_face": "each element's outermost atom lies at a depth of 0.0 Å for Rb, 2.0 Å for S and 3.5 Å for Ho", "note": "The lattice lengths are the unstrained crystal's, and the bare levels the strained film's.", "hse06_gap_eV": 3.16, "r2scan_rvv10_gap_without_spin_orbit_coupling_eV": 2.62, "spin_orbit_coupling_included": true, "bare_ionisation_energy_eV": 1.94, "bare_electron_affinity_eV": -1.21}, "fit": "6 cells of RbHoS₂(0001) on 2 of CrGeTe₃(0001), with [1-100] along [2-1-10], in 81.9 Å² and 152 atoms; the film is strained by −1.3% and −1.3% in the plane and +0.9% along its normal", "values": {"valence_offset_eV": 0.16, "conduction_offset_eV": 2.76, "work_of_separation_J_per_m2": 0.32, "shortest_distance_across_A": 3.75, "interface_dipole_eV": -3.02, "alignment": "staggered (type II), with the lower conduction edge in CrGeTe₃ and the higher valence edge in RbHoS₂"}, "standard_errors": {}, "definitions": {"valence_offset_eV": "The film's valence edge less the substrate's.", "conduction_offset_eV": "The film's conduction edge less the substrate's.", "work_of_separation_J_per_m2": "The energy to part the interface into two relaxed slabs, with the film still strained.", "shortest_distance_across_A": "The shortest distance between an atom of the substrate and one of the film.", "interface_dipole_eV": "How far joining raises the film's levels against the substrate's, from where a common vacuum level puts them."}, "search": ["the learned potential PET-MAD, with D3's dispersion, relaxed 32 placings, and has a work of separation of 0.45 J/m² for this one", "CrGeTe₃ ends, before relaxing and in one cell of its face, in Te₃, Ge at 0.5 Å, Cr₂ at 1.7 Å, Ge at 2.9 Å", "RbHoS₂(0001) is made neutral by a partly filled outer plane, and ends, before relaxing and in 2 cells of its face, in Rb, S₂ at 2.3 Å", "the potential has no spin, and was given Al in place of Cr and Y in place of Ho", "in the search, magnetic CrGeTe₃ kept its bulk's structure throughout"], "other_endings": [], "bonding": "shortest distance across 3.75 Å (Rb–Te, the film's atom first); contacts within 1.17 times their covalent radii and 0.7 Å of both atoms' shortest: Rb–Te 11.0 per nm² at 3.75–3.94 Å", "magnetism": ["bulk CrGeTe₃ is ferromagnetic, with 3.3 µB on Cr and 3.0 µB for each formula unit, which came lowest from 8 collinear starts in VASP's r²SCAN before it was relaxed, though another nearly ties with it; longer and non-collinear orders weren't tried, and the real crystal's may differ", "in our DFT code's spheres, which differ from VASP's, its magnetic atoms nearest the interface have 3.2 µB on Cr, against 3.2 µB on Cr at the bare face; inside the slab they have 3.2 µB on Cr", "CrGeTe₃'s spin–orbit shifts are for one arbitrary direction of its spins", "with spins started as in the bulk, the joined cell has 48.1 µB, and its parts 48.0"], "moments_of_the_structures_atoms_bohr_magnetons": [-0.09, -0.09, -0.09, 0.03, 3.2, 3.19, 0.03, -0.09, -0.09, -0.09, -0.09, -0.09, -0.09, 0.03, 3.2, 3.2, 0.03, -0.09, -0.09, -0.09, -0.09, -0.09, -0.09, 0.03, 3.21, 3.21, 0.03, -0.09, -0.09, -0.09, -0.1, -0.1, -0.1, 0.02, 3.19, 3.21, 0.02, -0.08, -0.09, -0.09, -0.09, -0.09, -0.09, 0.03, 3.2, 3.19, 0.03, -0.09, -0.09, -0.09, -0.09, -0.09, -0.09, 0.03, 3.2, 3.2, 0.03, -0.09, -0.09, -0.09, -0.09, -0.09, -0.09, 0.03, 3.21, 3.21, 0.03, -0.09, -0.09, -0.09, -0.1, -0.1, -0.1, 0.02, 3.21, 3.19, 0.02, -0.08, -0.08, -0.08, -0.0, -0.0, -0.0, 0.0, -0.0, -0.0, -0.0, 0.0, 0.0, -0.0, -0.0, -0.0, -0.0, -0.0, -0.0, -0.0, -0.0, -0.0, -0.0, -0.0, -0.0, -0.0, -0.0, -0.0, -0.0, 0.0, -0.0, 0.0, -0.0, -0.0, -0.0, 0.0, 0.0, -0.0, -0.0, -0.0, -0.0, -0.0, -0.0, -0.0, -0.0, -0.0, -0.0, 0.0, 0.0, -0.0, -0.0, -0.0, 0.0, -0.0, -0.0, 0.0, -0.0, -0.0, -0.0, -0.0, 0.0, -0.0, -0.0, -0.0, -0.0, -0.0, -0.0, -0.0, -0.0, -0.0, -0.0, 0.0, -0.0, -0.0, -0.0, -0.0], "structure": {"cell_A": [[6.875, 0.0, 0.0], [0.0, 11.908, 0.0], [0.0, 0.0, 64.0]], "symbols": "Te Te Te Ge Cr Cr Ge Te Te Te Te Te Te Ge Cr Cr Ge Te Te Te Te Te Te Ge Cr Cr Ge Te Te Te Te Te Te Ge Cr Cr Ge Te Te Te Te Te Te Ge Cr Cr Ge Te Te Te Te Te Te Ge Cr Cr Ge Te Te Te Te Te Te Ge Cr Cr Ge Te Te Te Te Te Te Ge Cr Cr Ge Te Te Te Rb S S Ho Ho S S Rb Rb S S Ho Ho S S Rb Rb S S Ho Ho S S Rb Rb S S Ho Ho S S Rb Rb S S Ho Ho S S Rb Rb S S Ho Ho S S Rb Rb S S Ho Ho S S Rb Rb S S Ho Ho S S Rb Rb S S Ho Ho S S Rb", "substrate_atoms": 80, "positions_from_the_learned_potential_A": [[2.15, 0.2, 7.08], [5.62, 1.76, 7.08], [2.54, 3.99, 7.08], [6.88, 3.97, 7.61], [3.44, 1.98, 8.78], [6.88, 0.0, 8.83], [6.88, 3.97, 10.0], [1.29, 1.78, 10.53], [4.69, 0.22, 10.53], [4.34, 3.95, 10.53], [2.15, 4.17, 14.01], [5.62, 5.73, 14.01], [5.97, 2.0, 14.01], [3.44, 1.98, 14.54], [3.44, 5.95, 15.71], [6.88, 3.97, 15.76], [3.44, 1.98, 16.93], [1.29, 5.75, 17.46], [4.69, 4.19, 17.46], [0.9, 1.96, 17.46], [5.59, 2.19, 20.94], [2.19, 3.75, 20.94], [2.54, 0.02, 20.94], [3.44, 5.95, 21.47], [0.0, 3.97, 22.64], [3.44, 1.98, 22.69], [3.44, 5.95, 23.86], [4.72, 3.77, 24.39], [1.25, 2.21, 24.39], [0.9, 5.93, 24.39], [2.15, 0.2, 27.87], [5.62, 1.76, 27.87], [2.54, 3.99, 27.87], [6.88, 3.97, 28.41], [3.44, 1.98, 29.57], [6.88, 0.0, 29.62], [6.88, 3.97, 30.79], [1.29, 1.78, 31.32], [4.69, 0.22, 31.32], [4.34, 3.95, 31.32], [5.59, 6.16, 7.08], [2.19, 7.72, 7.08], [5.97, 9.94, 7.08], [3.44, 9.92, 7.61], [0.0, 7.94, 8.78], [3.44, 5.95, 8.83], [3.44, 9.92, 10.0], [4.72, 7.74, 10.53], [1.25, 6.18, 10.53], [0.9, 9.9, 10.53], [5.59, 10.12, 14.01], [2.19, 11.69, 14.01], [2.54, 7.96, 14.01], [6.88, 7.94, 14.54], [0.0, 11.91, 15.71], [3.44, 9.92, 15.76], [6.88, 7.94, 16.93], [4.72, 11.71, 17.46], [1.25, 10.15, 17.46], [4.34, 7.92, 17.46], [2.15, 8.14, 20.94], [5.62, 9.7, 20.94], [5.97, 5.97, 20.94], [6.88, 11.91, 21.47], [3.44, 9.92, 22.64], [6.88, 7.94, 22.69], [6.88, 11.91, 23.86], [1.29, 9.72, 24.39], [4.69, 8.16, 24.39], [4.34, 11.89, 24.39], [5.59, 6.16, 27.87], [2.19, 7.72, 27.87], [5.97, 9.94, 27.87], [3.44, 9.92, 28.41], [0.0, 7.94, 29.57], [3.44, 5.95, 29.62], [3.44, 9.92, 30.79], [4.72, 7.74, 31.32], [1.25, 6.18, 31.32], [0.9, 9.9, 31.32], [2.26, 3.97, 56.92], [6.85, 3.97, 54.84], [3.42, 5.95, 54.85], [4.58, 3.97, 53.36], [1.11, 5.95, 53.33], [2.29, 3.97, 51.83], [5.7, 5.96, 51.83], [3.42, 5.96, 49.51], [6.86, 3.97, 49.51], [1.13, 5.95, 47.15], [4.56, 3.97, 47.15], [5.71, 5.96, 45.67], [2.27, 3.97, 45.67], [3.42, 5.96, 44.18], [6.86, 3.97, 44.18], [4.56, 3.97, 41.83], [1.13, 5.96, 41.83], [2.26, 3.97, 39.57], [5.72, 5.95, 39.57], [6.84, 3.97, 37.99], [3.44, 5.95, 38.03], [4.56, 3.97, 36.56], [1.13, 5.96, 36.55], [2.25, 3.96, 34.39], [2.26, 7.94, 56.92], [6.85, 7.94, 54.84], [3.42, 9.92, 54.85], [4.58, 7.93, 53.36], [1.11, 9.92, 53.33], [2.29, 7.94, 51.83], [5.7, 9.92, 51.83], [3.42, 9.92, 49.51], [6.86, 7.94, 49.51], [1.13, 9.92, 47.15], [4.56, 7.94, 47.15], [5.71, 9.92, 45.67], [2.27, 7.94, 45.67], [3.42, 9.92, 44.18], [6.86, 7.94, 44.18], [4.56, 7.94, 41.83], [1.13, 9.92, 41.83], [2.26, 7.94, 39.58], [5.72, 9.92, 39.58], [6.84, 7.94, 38.01], [3.44, 9.92, 38.04], [4.57, 7.94, 36.57], [1.13, 9.92, 36.56], [2.31, 7.97, 34.39], [2.26, 11.91, 56.92], [6.85, 0.0, 54.84], [3.42, 1.98, 54.85], [4.58, 11.9, 53.36], [1.11, 1.98, 53.33], [2.29, 0.0, 51.83], [5.7, 1.99, 51.83], [3.42, 1.99, 49.51], [6.86, 0.0, 49.51], [1.13, 1.99, 47.15], [4.56, 0.0, 47.15], [5.71, 1.99, 45.67], [2.27, 0.0, 45.67], [3.42, 1.99, 44.18], [6.86, 0.0, 44.18], [4.56, 0.0, 41.83], [1.13, 1.99, 41.83], [2.26, 0.0, 39.58], [5.72, 1.99, 39.57], [6.84, 11.91, 38.0], [3.44, 1.98, 38.03], [4.57, 11.9, 36.57], [1.13, 1.98, 36.55], [2.3, 11.88, 34.39]], "relaxed_positions_A": [[2.15, 0.2, 7.08], [5.62, 1.76, 7.08], [2.54, 3.99, 7.08], [6.88, 3.97, 7.61], [3.44, 1.98, 8.78], [6.88, 0.0, 8.83], [6.88, 3.97, 10.0], [1.29, 1.78, 10.53], [4.69, 0.22, 10.53], [4.34, 3.95, 10.53], [2.15, 4.17, 14.01], [5.62, 5.73, 14.01], [5.97, 2.0, 14.01], [3.44, 1.98, 14.54], [3.44, 5.95, 15.71], [6.88, 3.97, 15.76], [3.44, 1.98, 16.93], [1.29, 5.75, 17.46], [4.69, 4.19, 17.46], [0.9, 1.96, 17.46], [5.59, 2.19, 20.94], [2.19, 3.75, 20.94], [2.54, 0.02, 20.94], [3.44, 5.95, 21.47], [0.0, 3.97, 22.64], [3.44, 1.98, 22.69], [3.44, 5.95, 23.86], [4.72, 3.77, 24.39], [1.25, 2.21, 24.39], [0.9, 5.93, 24.39], [2.16, 0.21, 27.86], [5.62, 1.76, 27.86], [2.54, 3.98, 27.86], [6.87, 3.97, 28.37], [3.44, 1.99, 29.57], [6.87, -0.01, 29.6], [6.87, 3.97, 30.76], [1.27, 1.78, 31.3], [4.7, 0.22, 31.34], [4.35, 3.96, 31.3], [5.59, 6.16, 7.08], [2.19, 7.72, 7.08], [5.97, 9.94, 7.08], [3.44, 9.92, 7.61], [0.0, 7.94, 8.78], [3.44, 5.95, 8.83], [3.44, 9.92, 10.0], [4.72, 7.74, 10.53], [1.25, 6.18, 10.53], [0.9, 9.9, 10.53], [5.59, 10.12, 14.01], [2.19, 11.69, 14.01], [2.54, 7.96, 14.01], [6.88, 7.94, 14.54], [0.0, 11.91, 15.71], [3.44, 9.92, 15.76], [6.88, 7.94, 16.93], [4.72, 11.71, 17.46], [1.25, 10.15, 17.46], [4.34, 7.92, 17.46], [2.15, 8.14, 20.94], [5.62, 9.7, 20.94], [5.97, 5.97, 20.94], [6.88, 11.91, 21.47], [3.44, 9.92, 22.64], [6.88, 7.94, 22.69], [6.88, 11.91, 23.86], [1.29, 9.72, 24.39], [4.69, 8.16, 24.39], [4.34, 11.89, 24.39], [5.6, 6.17, 27.86], [2.18, 7.72, 27.86], [5.97, 9.94, 27.86], [3.43, 9.92, 28.38], [-0.0, 7.95, 29.58], [3.44, 5.95, 29.59], [3.45, 9.92, 30.76], [4.71, 7.73, 31.34], [1.26, 6.16, 31.3], [0.92, 9.92, 31.33], [2.26, 3.96, 56.97], [6.86, 3.97, 54.89], [3.42, 5.95, 54.9], [4.59, 3.96, 53.41], [1.11, 5.95, 53.38], [2.29, 3.97, 51.88], [5.7, 5.95, 51.88], [3.42, 5.95, 49.55], [6.86, 3.97, 49.55], [1.13, 5.95, 47.2], [4.57, 3.97, 47.2], [5.71, 5.95, 45.72], [2.27, 3.97, 45.72], [3.42, 5.95, 44.23], [6.86, 3.97, 44.23], [4.57, 3.97, 41.88], [1.13, 5.95, 41.88], [2.26, 3.97, 39.54], [5.72, 5.95, 39.54], [6.84, 3.97, 38.01], [3.44, 5.95, 38.04], [4.56, 3.97, 36.57], [1.13, 5.96, 36.57], [2.24, 3.97, 34.42], [2.26, 7.93, 56.97], [6.86, 7.94, 54.89], [3.42, 9.92, 54.9], [4.59, 7.93, 53.41], [1.11, 9.92, 53.38], [2.29, 7.94, 51.88], [5.7, 9.92, 51.88], [3.42, 9.92, 49.55], [6.86, 7.94, 49.55], [1.13, 9.92, 47.2], [4.57, 7.94, 47.2], [5.71, 9.92, 45.72], [2.27, 7.94, 45.72], [3.42, 9.92, 44.23], [6.86, 7.94, 44.23], [4.57, 7.94, 41.88], [1.13, 9.92, 41.88], [2.27, 7.93, 39.55], [5.72, 9.92, 39.55], [6.84, 7.94, 38.03], [3.44, 9.92, 38.06], [4.57, 7.94, 36.59], [1.14, 9.92, 36.58], [2.3, 7.96, 34.43], [2.26, 11.9, 56.97], [6.86, -0.0, 54.89], [3.42, 1.98, 54.9], [4.59, 11.9, 53.41], [1.11, 1.98, 53.38], [2.29, -0.0, 51.88], [5.7, 1.98, 51.88], [3.42, 1.98, 49.55], [6.86, -0.0, 49.55], [1.13, 1.98, 47.2], [4.57, -0.0, 47.2], [5.71, 1.98, 45.72], [2.27, -0.0, 45.72], [3.42, 1.98, 44.23], [6.86, -0.0, 44.23], [4.57, -0.0, 41.88], [1.13, 1.98, 41.88], [2.27, 0.0, 39.55], [5.72, 1.99, 39.54], [6.84, 11.91, 38.02], [3.44, 1.98, 38.04], [4.57, 11.9, 36.59], [1.13, 1.98, 36.57], [2.29, 11.89, 34.43]], "largest_force_eV_per_A": 0.023}, "notes_on_the_results": {"warnings": ["Alone, the slab of RbHoS₂ has states deep in its gap, as a face that isn't fully reconstructed does. Its bare levels, the dipole and the work may therefore be far from a real surface's, and so may the line-up where the crystals hardly bond.", "The joined cell has next to no gap in r²SCAN, so the offsets depend on how the states there are filled.", "The comparison with measurements had no search of the whole zone, and took every spin–orbit shift from r²SCAN, so it doesn't test how the edges of CrGeTe₃ are found here."]}, "run_times": ["structure search with the learned potential PET-MAD and D3 (152 atoms): 106 s on 16 vCPUs (AMD EPYC).", "r²SCAN+rVV10 potentials and edges of a bulk crystal in our DFT code, 2 runs (4 to 10 atoms): 5 to 16 s each on 16 vCPUs (AMD EPYC).", "HSE06 band edges of a bulk crystal in our DFT code (10 atoms): 57 s on 16 vCPUs (Intel Xeon).", "HSE06 band edges of a bulk crystal in our DFT code (4 atoms): 28 s on 16 vCPUs (Intel Xeon).", "r²SCAN+rVV10 relaxation of a slab in our DFT code, 3 runs (72 to 152 atoms): 51 to 1,596 s each on 16 vCPUs (AMD EPYC, Intel Xeon).", "r²SCAN+rVV10 single point of a slab in our DFT code (152 atoms): 651 s on 60 vCPUs (Intel Xeon).", "r²SCAN+rVV10 single point of a slab in our DFT code, 2 runs (72 to 80 atoms): 48 to 63 s each on 16 vCPUs (AMD EPYC, Intel Xeon).", "HSE06 band edges of CrGeTe₃, at listed points and over the zone, in our DFT code (10 atoms): 70 s on 16 vCPUs (AMD EPYC).", "HSE06 band edges of CrGeTe₃ over the zone, without and with spin–orbit coupling, each started from r²SCAN, in our DFT code (10 atoms): 4,321 s on 16 vCPUs (Intel Xeon).", "HSE06 band edges of RbHoS₂, at listed points and over the zone, in our DFT code (4 atoms): 12 s on 16 vCPUs (Intel Xeon)."]}